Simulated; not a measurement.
{"material": "amorphous Ge₁₈Si₁₃Ga₉Se₆₀", "family": "chalcogenide glasses", "design": {"Ge": 18, "As": 0, "Sb": 0, "Si": 13, "Ga": 9, "chalcogens": {"Se": 100}}, "nominal_atomic_percent": {"Ge": 18, "Si": 13, "Ga": 9, "Se": 60.0}, "method": "One small cell of this glass, which a learned potential quenched from the melt. r²SCAN-D3 in the DFT code relaxed the atoms without spin, in a cell whose volume the potential had set, and HSE06 was run on the result. A gap lies between a cell's highest filled and lowest empty levels at Γ. The gap without tail states leaves about four orbitals per hundred atoms out of each band. The formation energy is from the elements' crystals, with no correction. The quench is many orders of magnitude faster than any real melt's, and the glass has no hydrogen or pores, so a deposited film may be denser or lighter. This composition may crystallise or unmix when it is really melted. In tests r²SCAN-D3 lowered the potential's resting cells by 20 to 75 meV/atom, so the potential's structures are approximate.", "check_against_measurements": "None of these values has been checked against measurements.", "atoms_in_the_cell": {"Ga": 8, "Ge": 14, "Se": 48, "Si": 10}, "shows_crystalline_order": false, "formation_energy_ev_per_atom": -0.365, "r2scan_gap_ev": 1.043, "r2scan_gap_without_tail_states_ev": 1.912, "hse06_gap_ev": 1.424, "hse06_gap_without_tail_states_ev": 2.392, "relaxation": {"converged": true, "steps": 9, "energy_change_ev": -1.192, "largest_force_left_ev_per_angstrom": 0.031}, "structure_from_the_learned_potential": {"cubic_cell_side_angstrom": 13.215, "positions_angstrom": {"Ga": [[2.067, 2.598, 0.574], [10.461, 12.308, 11.246], [7.694, 8.06, 4.702], [7.855, 4.192, 2.974], [2.758, 12.289, 6.224], [1.684, 6.147, 3.346], [1.55, 2.169, 4.419], [12.487, 11.48, 8.019]], "Ge": [[4.177, 0.379, 11.604], [12.457, 7.699, 6.239], [6.042, 11.919, 5.17], [5.666, 8.297, 8.144], [9.383, 10.7, 7.435], [5.055, 1.921, 7.307], [12.083, 8.1, 8.722], [9.108, 1.553, 1.284], [11.469, 10.604, 0.889], [3.818, 8.731, 4.134], [9.079, 6.782, 7.817], [5.025, 0.131, 3.234], [3.404, 7.628, 8.925], [1.753, 8.117, 6.97]], "Se": [[12.71, 12.211, 12.28], [12.517, 1.753, 5.212], [3.394, 4.687, 12.708], [12.684, 5.228, 6.378], [9.186, 3.037, 4.604], [10.463, 12.595, 8.83], [11.395, 0.88, 2.073], [2.19, 3.788, 2.758], [8.336, 12.722, 5.289], [6.18, 3.184, 1.484], [1.163, 13.094, 7.924], [0.02, 10.692, 2.638], [6.572, 9.741, 9.808], [12.612, 6.977, 3.424], [6.794, 6.243, 7.901], [6.572, 0.409, 11.409], [9.767, 7.137, 5.589], [7.914, 12.582, 1.639], [6.415, 6.086, 3.812], [5.581, 2.149, 4.743], [3.238, 11.692, 10.499], [12.687, 2.696, 9.073], [3.377, 5.204, 8.83], [8.151, 9.014, 2.547], [2.576, 13.2, 3.982], [3.206, 0.487, 0.541], [6.069, 9.41, 5.919], [6.143, 6.952, 0.15], [4.942, 12.523, 7.284], [2.278, 3.072, 6.536], [9.923, 1.368, 12.001], [7.487, 2.03, 7.833], [3.328, 2.041, 10.072], [9.772, 8.562, 9.295], [9.278, 5.537, 1.59], [2.098, 10.044, 5.524], [2.448, 7.863, 1.743], [12.803, 6.253, 10.053], [3.352, 8.235, 11.255], [8.894, 10.655, 11.951], [11.475, 10.558, 6.075], [0.019, 2.784, 12.571], [6.455, 4.104, 11.009], [3.046, 6.643, 5.385], [12.432, 8.514, 13.188], [5.453, 10.496, 0.05], [0.237, 9.866, 9.472], [9.755, 4.658, 8.66]], "Si": [[0.418, 1.945, 7.146], [0.261, 8.552, 1.98], [4.211, 4.074, 10.621], [7.177, 11.918, 12.794], [7.686, 1.69, 5.619], [5.729, 4.712, 13.09], [7.552, 6.934, 1.931], [4.709, 10.082, 11.129], [12.02, 4.796, 8.489], [11.93, 1.013, 13.111]]}}, "structure_relaxed_by_dft": {"cubic_cell_side_angstrom": 13.215, "positions_angstrom": {"Ga": [[2.124, 2.872, 0.539], [10.478, 12.603, 11.154], [7.714, 7.982, 4.766], [7.841, 4.175, 2.893], [2.677, 12.246, 6.247], [1.629, 6.021, 3.307], [1.53, 2.085, 4.419], [12.448, 11.442, 8.034]], "Ge": [[4.203, 0.503, 11.645], [12.368, 7.754, 6.145], [5.932, 11.769, 5.296], [5.71, 8.368, 8.273], [9.358, 10.696, 7.51], [5.117, 1.786, 7.344], [12.159, 8.028, 8.67], [9.281, 1.705, 1.292], [11.557, 10.695, 0.913], [3.714, 8.728, 4.029], [9.107, 6.734, 7.994], [4.963, 13.08, 3.179], [3.404, 7.663, 8.887], [1.635, 7.933, 6.999]], "Se": [[12.76, 12.476, 12.019], [12.514, 1.622, 5.176], [3.35, 4.862, 12.705], [12.692, 5.244, 6.319], [9.152, 2.758, 4.299], [10.474, 12.682, 8.736], [11.557, 0.848, 1.952], [2.439, 3.698, 2.839], [8.241, 12.465, 5.307], [6.066, 3.246, 1.516], [1.155, 13.033, 7.981], [13.142, 10.365, 2.78], [6.587, 9.963, 9.774], [12.562, 6.507, 3.071], [6.808, 6.283, 8.108], [6.558, 0.498, 11.396], [9.69, 7.076, 5.707], [7.857, 12.817, 1.717], [6.417, 6.061, 3.863], [5.525, 1.841, 4.706], [3.201, 11.76, 10.732], [12.672, 2.617, 9.015], [3.416, 5.231, 8.794], [8.082, 9.069, 2.658], [2.483, 13.064, 3.97], [3.26, 0.768, 0.597], [5.971, 9.26, 5.94], [6.092, 7.054, 0.25], [4.83, 12.389, 7.386], [2.352, 2.91, 6.507], [10.072, 1.68, 11.916], [7.598, 2.028, 7.652], [3.279, 2.095, 10.119], [9.85, 8.529, 9.379], [9.277, 5.579, 1.619], [2.089, 9.969, 5.62], [2.405, 7.732, 1.744], [12.955, 6.2, 10.014], [3.453, 8.274, 11.219], [8.967, 10.928, 11.92], [11.387, 10.627, 6.095], [0.074, 3.13, 12.632], [6.371, 4.257, 11.074], [3.026, 6.614, 5.283], [12.213, 8.484, 13.142], [5.596, 10.554, 0.081], [0.182, 9.863, 9.536], [9.85, 4.615, 8.684]], "Si": [[0.432, 1.874, 7.107], [0.112, 8.322, 1.865], [4.158, 4.141, 10.634], [7.275, 12.098, 12.882], [7.688, 1.492, 5.489], [5.689, 4.828, 13.192], [7.541, 6.965, 2.007], [4.767, 10.164, 11.174], [12.126, 4.786, 8.426], [12.083, 1.223, 13.017]]}}, "run_times": ["a learned potential's quench at 0.5 K/ps in LAMMPS, 4 melts to a run, 4 runs (400 atoms): 5,814 to 6,224 s each on 4 vCPUs (AMD EPYC).", "a learned potential's quench of 6 small cells in LAMMPS (80 atoms): 208 s on 4 vCPUs (AMD EPYC).", "r²SCAN-D3 relaxation, 6 runs (76 to 84 atoms): 89 to 560 s each on 16 vCPUs (Intel Xeon).", "r²SCAN-D3 single point, 6 runs (76 to 84 atoms): 13 to 26 s each on 16 vCPUs (Intel Xeon).", "HSE06 single point, 6 runs (76 to 84 atoms): 42 to 75 s each on 16 vCPUs (Intel Xeon)."]}